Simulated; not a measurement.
{"material": "F-43m BeS(110) on Fd-3m Gd₂Ti₂O₇(110)", "family": "junctions of semiconductors and insulators", "design": {"substrate": "Gd2Ti2O7", "film": "BeS", "fit": 1}, "method": "One abrupt interface between two stoichiometric slabs in vacuum, at 0 K, with the film strained to the substrate. Indices are on the axes of each space group's standard setting. Each crystal was relaxed beforehand in r²SCAN+rVV10 in VASP. The learned potential PET-MAD ranked its faces and endings, and with D3 chose the arrangement, and but for magnetic metals and some other magnets set the film's thinning and inner displacements and each slab's far face, which DFT holds as they are. r²SCAN+rVV10 in our DFT code (PAW, 480 eV, dipole correction) relaxed up to 6 Å on each side of the interface, and the same atoms of each slab alone, for up to three pairs of endings. The values are those of the pair with the highest work of separation less the cost of its two cuts, which is the potential's less what the bare slabs gain in DFT. Band edges are those of the unstrained bulk crystals in HSE06, plus any spin–orbit shift from r²SCAN in VASP, lined up by the atoms' potentials in each slab's middle, and followed to the interface along any field there.", "check_against_measurements": {"summary": "The valence offsets were compared with published measurements on 103 pairs, whatever face was measured, and the conduction offsets on 40, many of them derived from measured gaps. They were 0.91 and 0.93 eV off (root mean square). Half of the valence offsets were within 0.38 eV, but 19 missed by over 1 eV, and the worst by 3.9 eV. Sorted afterwards, those with a face that is said to be made neutral by a partly filled plane, or with a warning of a field, did no better than predicting no change, and those with a gap of over 6 eV were about 1.2 eV off. The work and the dipole are unchecked. About a fifth of the library was added after this comparison: most of its magnets, ordered alloys and semimetals, every crystal of over 24 atoms, and those with Pr, Nd or a noble gas.", "properties": {"valence offset": {"bar": "missed, with a mean error in a change of 0.92 eV, against a bar of 0.35 and 1.76 for predicting no change", "least_change_taken_as_resolved": "0.95 eV"}, "conduction offset": {"bar": "missed, with a mean error in a change of 0.70 eV, against a bar of 0.35 and 1.42 for predicting no change", "least_change_taken_as_resolved": "0.95 eV"}}}, "known_limit": "Where our DFT code holds a lanthanide's 4f shell in the core, it uses pslibrary's PAW files with an added f projector. That projector was set by agreement with VASP, so a repeat in VASP isn't wholly independent. Our DFT code often warns that a k-mesh, which is shifted off Γ, lacks the crystal's symmetry. For 107 bulk crystals with that warning, the HSE06 gaps were within 0.1 eV of VASP's. Its effect on the slabs is untested.", "warnings": ["The 4f electrons of Gd are held in the core, as for a trivalent atom, by pslibrary's PAW files with an added f projector that was set by agreement with VASP.", "Nothing tests how far the two crystals would react in time, or whether this interface could be grown. Other faces, endings or oxygen contents can give very different values."], "caution": "Some of these results are doubtful; see the notes after them.", "substrate": {"formula": "Gd2Ti2O7", "space_group": "Fd-3m", "lattice_lengths_A": [10.132, 10.132, 10.132], "face": "(110)", "cells_in_the_ending": 1, "outer_planes_before_relaxing": "O₂, GdTi at 0.3 Å, O₂ at 0.7 Å, Gd₂Ti₂O₆ at 2.1 Å (the cut goes through a plane of O₄, and leaves it partly filled, with O₂)", "on_the_relaxed_bare_face": "each element's outermost atom lies at a depth of 0.0 Å for O, 0.3 Å for Gd and 0.4 Å for Ti", "hse06_gap_eV": 4.49, "r2scan_rvv10_gap_without_spin_orbit_coupling_eV": 3.29, "spin_orbit_coupling_included": true, "bare_ionisation_energy_eV": 6.95, "bare_electron_affinity_eV": 2.46}, "film": {"formula": "BeS", "space_group": "F-43m", "lattice_lengths_A": [4.865, 4.865, 4.865], "face": "(110)", "cells_in_the_ending": 1, "outer_planes_before_relaxing": "BeS, BeS at 1.7 Å", "on_the_relaxed_bare_face": "each element's outermost atom lies at a depth of 0.0 Å for S and 0.4 Å for Be", "note": "The lattice lengths are the unstrained crystal's, and the bare levels the strained film's.", "hse06_gap_eV": 4.08, "r2scan_rvv10_gap_without_spin_orbit_coupling_eV": 3.53, "spin_orbit_coupling_included": false, "bare_ionisation_energy_eV": 7.37, "bare_electron_affinity_eV": 3.3}, "fit": "4 cells of BeS(110) on 1 of Gd₂Ti₂O₇(110), with [1-10] along [1-10], in 72.6 Å² and 220 atoms; the film is strained by +4.1% and +4.1% in the plane and −1.5% along its normal", "values": {"valence_offset_eV": 1.01, "conduction_offset_eV": 0.6, "work_of_separation_J_per_m2": 1.07, "shortest_distance_across_A": 1.55, "interface_dipole_eV": 1.44, "alignment": "staggered (type II), with the lower conduction edge in Gd₂Ti₂O₇ and the higher valence edge in BeS"}, "standard_errors": {}, "definitions": {"valence_offset_eV": "The film's valence edge less the substrate's.", "conduction_offset_eV": "The film's conduction edge less the substrate's.", "work_of_separation_J_per_m2": "The energy to part the interface into two relaxed slabs, with the film still strained.", "shortest_distance_across_A": "The shortest distance between an atom of the substrate and one of the film.", "interface_dipole_eV": "How far joining raises the film's levels against the substrate's, from where a common vacuum level puts them."}, "search": ["the learned potential PET-MAD, with D3's dispersion, relaxed 32 placings, and has a work of separation of 1.09 J/m² for this one", "Gd₂Ti₂O₇ ends, before relaxing and in one cell of its face, in O₂, GdTi at 0.3 Å, O₂ at 0.7 Å, Gd₂Ti₂O₆ at 2.1 Å (the cut goes through a plane of O₄, and leaves it partly filled, with O₂)", "BeS ends, before relaxing and in one cell of its face, in BeS, BeS at 1.7 Å", "the potential has no spin, and was given Y in place of Gd"], "other_endings": [], "bonding": "shortest distance across 1.55 Å (Be–O, the film's atom first); contacts within 1.17 times their covalent radii and 0.7 Å of both atoms' shortest: Be–O 2.8 per nm² at 1.55–1.57 Å, S–Gd 4.1 per nm² at 2.78–3.41 Å, S–Ti 1.4 per nm² at 2.92 Å", "structure": {"cell_A": [[7.165, 0.0, 0.0], [0.0, 10.132, 0.0], [0.0, 0.0, 53.76]], "symbols": "O O Gd Ti O O Gd Gd Ti Ti O O O O O O O O O O Gd Gd Ti Ti O O O O Gd Gd Ti Ti O O O O O O O O O O Gd Gd Ti Ti O O O O Gd Gd Ti Ti O O O O O O O O O O Gd Gd Ti Ti O O O O Gd Gd Ti Ti O O O O O O O O O O Gd Gd Ti Ti O O O O Gd Gd Ti Ti O O O O O O O O O O Gd Gd Ti Ti O O O O Gd Gd Ti Ti O O O O O O O O Gd Ti O O Be S Be S Be S Be S Be S Be S Be S Be S Be S Be S Be S Be S Be S Be S Be S Be S Be S Be S Be S Be S Be S Be S Be S Be S Be S Be S Be S Be S Be S Be S Be S Be S Be S Be S Be S Be S Be S Be S Be S Be S Be S Be S Be S Be S", "substrate_atoms": 132, "positions_from_the_learned_potential_A": [[2.02, 7.67, 6.67], [5.14, 7.67, 6.67], [7.16, 9.12, 7.0], [3.58, 8.65, 7.02], [5.0, 0.04, 7.21], [2.17, 0.04, 7.21], [5.36, 6.44, 8.65], [1.81, 6.44, 8.65], [5.28, 1.11, 8.7], [1.88, 1.1, 8.7], [7.16, 7.86, 8.68], [3.58, 5.24, 8.62], [3.58, 1.97, 8.61], [0.0, 0.84, 8.34], [3.58, 8.11, 8.74], [7.16, 4.92, 8.55], [5.14, 10.13, 10.14], [5.71, 2.63, 9.93], [1.45, 2.63, 9.93], [2.02, 10.12, 10.14], [3.58, 3.73, 10.12], [0.0, 8.75, 10.63], [3.58, 8.81, 10.59], [0.0, 3.93, 10.1], [2.13, 7.63, 10.78], [1.45, 5.11, 10.74], [5.72, 5.11, 10.74], [5.04, 7.63, 10.78], [1.73, 1.42, 12.2], [5.43, 1.41, 12.2], [1.81, 6.25, 12.21], [5.38, 6.26, 12.21], [3.58, 2.61, 12.13], [7.16, 0.07, 12.25], [7.16, 7.16, 12.23], [3.58, 5.59, 12.25], [7.16, 3.01, 12.19], [3.58, 9.74, 12.19], [1.46, 5.07, 13.65], [2.12, 7.6, 13.65], [5.04, 7.6, 13.65], [5.7, 5.07, 13.65], [0.0, 8.87, 13.98], [3.58, 3.8, 13.98], [0.0, 3.8, 13.98], [3.58, 8.87, 13.98], [5.7, 2.53, 14.31], [5.04, 0.0, 14.31], [2.12, 0.0, 14.31], [1.46, 2.53, 14.31], [5.37, 6.33, 15.77], [1.79, 6.33, 15.77], [5.37, 1.27, 15.77], [1.79, 1.27, 15.77], [0.0, 7.6, 15.77], [3.58, 5.07, 15.77], [3.58, 2.07, 15.77], [0.0, 0.47, 15.77], [3.58, 8.07, 15.77], [0.0, 4.6, 15.77], [5.04, 0.0, 17.23], [5.7, 2.53, 17.23], [1.46, 2.53, 17.23], [2.12, 0.0, 17.23], [3.58, 3.8, 17.56], [0.0, 8.87, 17.56], [3.58, 8.87, 17.56], [0.0, 3.8, 17.56], [2.12, 7.6, 17.89], [1.46, 5.07, 17.89], [5.7, 5.07, 17.89], [5.04, 7.6, 17.89], [1.79, 1.27, 19.35], [5.37, 1.27, 19.35], [1.79, 6.33, 19.35], [5.37, 6.33, 19.35], [3.58, 2.53, 19.35], [0.0, 0.0, 19.35], [0.0, 7.13, 19.35], [3.58, 5.53, 19.35], [0.0, 3.0, 19.35], [3.58, 9.66, 19.35], [1.46, 5.07, 20.81], [2.12, 7.6, 20.81], [5.04, 7.6, 20.81], [5.7, 5.07, 20.81], [0.0, 8.87, 21.14], [3.58, 3.8, 21.14], [0.0, 3.8, 21.14], [3.58, 8.87, 21.14], [5.7, 2.53, 21.47], [5.04, 0.0, 21.47], [2.12, 0.0, 21.47], [1.46, 2.53, 21.47], [5.31, 6.47, 22.88], [1.84, 6.46, 22.87], [5.39, 1.2, 22.89], [1.8, 1.21, 22.89], [7.16, 7.65, 22.97], [3.58, 5.11, 22.88], [3.58, 2.1, 22.9], [0.0, 0.5, 22.89], [3.58, 8.07, 22.92], [0.0, 4.61, 22.94], [5.03, 0.06, 24.38], [5.72, 2.55, 24.39], [1.45, 2.55, 24.39], [2.14, 0.05, 24.38], [3.58, 3.66, 24.52], [0.01, 8.85, 24.92], [3.58, 9.04, 24.96], [0.0, 3.71, 24.55], [2.12, 7.71, 25.12], [1.58, 5.07, 24.93], [5.58, 5.07, 24.93], [5.05, 7.71, 25.11], [1.8, 1.34, 26.58], [5.37, 1.34, 26.55], [1.72, 6.24, 26.3], [5.44, 6.24, 26.29], [3.58, 2.76, 26.48], [0.0, 0.19, 26.47], [0.0, 7.06, 26.46], [3.59, 6.0, 26.75], [0.0, 3.05, 26.49], [3.58, 9.97, 26.55], [1.43, 5.06, 27.75], [5.74, 5.06, 27.74], [3.59, 4.15, 28.18], [7.16, 3.84, 28.11], [5.57, 2.66, 28.62], [1.6, 2.66, 28.62], [1.79, 6.78, 46.62], [3.58, 0.79, 47.09], [3.58, 9.66, 45.41], [1.79, 8.42, 45.38], [1.79, 7.13, 43.66], [3.58, 0.81, 43.68], [3.58, 9.67, 41.99], [1.79, 8.42, 41.99], [1.79, 7.14, 40.3], [3.58, 0.82, 40.3], [3.58, 9.67, 38.6], [1.79, 8.42, 38.6], [1.79, 7.14, 36.91], [3.58, 0.82, 36.91], [3.58, 9.67, 35.21], [1.79, 8.42, 35.21], [1.8, 7.13, 33.56], [3.58, 0.82, 33.5], [3.58, 9.74, 31.71], [1.8, 8.44, 31.87], [1.75, 6.84, 30.66], [3.58, 0.73, 29.99], [1.79, 1.71, 46.62], [3.58, 5.86, 47.09], [3.58, 4.6, 45.41], [1.79, 3.36, 45.38], [1.79, 2.06, 43.66], [3.58, 5.88, 43.68], [3.58, 4.6, 41.99], [1.79, 3.36, 41.99], [1.79, 2.07, 40.3], [3.58, 5.89, 40.3], [3.58, 4.6, 38.6], [1.79, 3.36, 38.6], [1.79, 2.07, 36.91], [3.58, 5.89, 36.91], [3.58, 4.6, 35.21], [1.79, 3.36, 35.21], [1.79, 2.07, 33.49], [3.58, 5.87, 33.55], [3.58, 4.5, 31.91], [1.79, 3.32, 31.78], [1.72, 1.8, 29.93], [3.58, 5.95, 30.27], [5.37, 6.78, 46.62], [7.16, 0.79, 47.09], [7.16, 9.66, 45.41], [5.37, 8.42, 45.38], [5.37, 7.13, 43.66], [0.0, 0.81, 43.68], [7.16, 9.67, 41.99], [5.37, 8.42, 41.99], [5.37, 7.14, 40.3], [7.16, 0.82, 40.3], [7.16, 9.67, 38.6], [5.37, 8.42, 38.6], [5.37, 7.14, 36.91], [7.16, 0.82, 36.91], [7.16, 9.67, 35.21], [5.37, 8.42, 35.21], [5.37, 7.13, 33.56], [7.16, 0.82, 33.52], [0.0, 9.68, 31.8], [5.37, 8.44, 31.87], [5.41, 6.84, 30.66], [0.0, 0.59, 30.08], [5.37, 1.71, 46.62], [7.16, 5.86, 47.09], [7.16, 4.6, 45.41], [5.37, 3.36, 45.38], [5.37, 2.06, 43.66], [0.0, 5.88, 43.68], [7.16, 4.6, 41.99], [5.37, 3.36, 41.99], [5.37, 2.07, 40.3], [7.16, 5.89, 40.3], [7.16, 4.6, 38.6], [5.37, 3.36, 38.6], [5.37, 2.07, 36.91], [7.16, 5.89, 36.91], [7.16, 4.6, 35.21], [5.37, 3.36, 35.21], [5.37, 2.07, 33.49], [0.0, 5.88, 33.56], [7.16, 4.51, 31.9], [5.37, 3.32, 31.78], [5.45, 1.8, 29.92], [7.16, 5.85, 30.25]], "relaxed_positions_A": [[2.02, 7.67, 6.67], [5.14, 7.67, 6.67], [7.16, 9.12, 7.0], [3.58, 8.65, 7.02], [5.0, 0.04, 7.21], [2.17, 0.04, 7.21], [5.36, 6.44, 8.65], [1.81, 6.44, 8.65], [5.28, 1.11, 8.7], [1.88, 1.1, 8.7], [7.16, 7.86, 8.68], [3.58, 5.24, 8.62], [3.58, 1.97, 8.61], [0.0, 0.84, 8.34], [3.58, 8.11, 8.74], [7.16, 4.92, 8.55], [5.14, 10.13, 10.14], [5.71, 2.63, 9.93], [1.45, 2.63, 9.93], [2.02, 10.12, 10.14], [3.58, 3.73, 10.12], [0.0, 8.75, 10.63], [3.58, 8.81, 10.59], [0.0, 3.93, 10.1], [2.13, 7.63, 10.78], [1.45, 5.11, 10.74], [5.72, 5.11, 10.74], [5.04, 7.63, 10.78], [1.73, 1.42, 12.2], [5.43, 1.41, 12.2], [1.81, 6.25, 12.21], [5.38, 6.26, 12.21], [3.58, 2.61, 12.13], [7.16, 0.07, 12.25], [7.16, 7.16, 12.23], [3.58, 5.59, 12.25], [7.16, 3.01, 12.19], [3.58, 9.74, 12.19], [1.46, 5.07, 13.65], [2.12, 7.6, 13.65], [5.04, 7.6, 13.65], [5.7, 5.07, 13.65], [0.0, 8.87, 13.98], [3.58, 3.8, 13.98], [0.0, 3.8, 13.98], [3.58, 8.87, 13.98], [5.7, 2.53, 14.31], [5.04, 0.0, 14.31], [2.12, 0.0, 14.31], [1.46, 2.53, 14.31], [5.37, 6.33, 15.77], [1.79, 6.33, 15.77], [5.37, 1.27, 15.77], [1.79, 1.27, 15.77], [0.0, 7.6, 15.77], [3.58, 5.07, 15.77], [3.58, 2.07, 15.77], [0.0, 0.47, 15.77], [3.58, 8.07, 15.77], [0.0, 4.6, 15.77], [5.04, 0.0, 17.23], [5.7, 2.53, 17.23], [1.46, 2.53, 17.23], [2.12, 0.0, 17.23], [3.58, 3.8, 17.56], [0.0, 8.87, 17.56], [3.58, 8.87, 17.56], [0.0, 3.8, 17.56], [2.12, 7.6, 17.89], [1.46, 5.07, 17.89], [5.7, 5.07, 17.89], [5.04, 7.6, 17.89], [1.79, 1.27, 19.35], [5.37, 1.27, 19.35], [1.79, 6.33, 19.35], [5.37, 6.33, 19.35], [3.58, 2.53, 19.35], [0.0, 0.0, 19.35], [0.0, 7.13, 19.35], [3.58, 5.53, 19.35], [0.0, 3.0, 19.35], [3.58, 9.66, 19.35], [1.46, 5.07, 20.81], [2.12, 7.6, 20.81], [5.04, 7.6, 20.81], [5.7, 5.07, 20.81], [0.0, 8.87, 21.14], [3.58, 3.8, 21.14], [0.0, 3.8, 21.14], [3.58, 8.87, 21.14], [5.7, 2.53, 21.47], [5.04, 0.0, 21.47], [2.12, 0.0, 21.47], [1.46, 2.53, 21.47], [5.33, 6.44, 22.93], [1.86, 6.46, 22.9], [5.37, 1.21, 22.9], [1.77, 1.2, 22.91], [7.18, 7.67, 23.0], [3.58, 5.06, 22.95], [3.59, 2.06, 22.92], [-0.01, 0.49, 22.92], [3.59, 8.08, 22.91], [-0.04, 4.61, 22.94], [5.07, 0.08, 24.44], [5.68, 2.55, 24.45], [1.38, 2.59, 24.24], [2.19, 0.01, 24.31], [3.46, 3.59, 24.62], [0.08, 8.94, 24.91], [3.6, 9.05, 24.97], [-0.01, 3.72, 24.58], [2.15, 7.71, 25.13], [1.52, 5.07, 24.96], [5.61, 5.08, 24.97], [5.05, 7.71, 25.09], [1.92, 1.1, 27.39], [5.44, 1.38, 26.52], [1.7, 6.26, 26.31], [5.45, 6.28, 26.29], [3.46, 2.65, 26.64], [0.12, 0.22, 26.59], [0.01, 7.11, 26.45], [3.58, 5.93, 26.68], [0.04, 3.1, 26.55], [3.63, 9.88, 26.62], [1.42, 5.15, 27.79], [5.74, 5.15, 27.8], [3.59, 4.22, 28.22], [7.15, 3.93, 28.14], [5.59, 2.74, 28.69], [1.56, 2.85, 28.89], [1.77, 6.79, 46.75], [3.56, 0.8, 47.21], [3.56, 9.68, 45.53], [1.77, 8.43, 45.5], [1.77, 7.14, 43.78], [3.56, 0.82, 43.8], [3.56, 9.68, 42.11], [1.77, 8.43, 42.11], [1.77, 7.15, 40.42], [3.56, 0.83, 40.42], [3.56, 9.68, 38.72], [1.77, 8.43, 38.72], [1.77, 7.15, 37.03], [3.56, 0.83, 37.03], [3.56, 9.68, 35.33], [1.77, 8.43, 35.33], [1.77, 7.15, 33.68], [3.56, 0.82, 33.6], [3.54, 9.76, 31.81], [1.77, 8.46, 31.96], [1.72, 6.85, 30.76], [3.52, 0.84, 30.08], [1.77, 1.73, 46.75], [3.56, 5.87, 47.21], [3.56, 4.61, 45.53], [1.77, 3.37, 45.5], [1.77, 2.08, 43.78], [3.56, 5.89, 43.8], [3.56, 4.61, 42.11], [1.77, 3.37, 42.11], [1.77, 2.08, 40.42], [3.56, 5.9, 40.42], [3.56, 4.61, 38.72], [1.77, 3.37, 38.72], [1.77, 2.08, 37.03], [3.56, 5.9, 37.03], [3.56, 4.61, 35.33], [1.77, 3.37, 35.33], [1.77, 2.07, 33.63], [3.56, 5.9, 33.67], [3.58, 4.54, 32.02], [1.76, 3.37, 31.96], [1.66, 2.06, 30.23], [3.56, 5.98, 30.38], [5.35, 6.79, 46.75], [7.14, 0.8, 47.21], [7.14, 9.68, 45.53], [5.35, 8.43, 45.5], [5.35, 7.14, 43.78], [-0.02, 0.82, 43.8], [7.14, 9.68, 42.11], [5.35, 8.43, 42.11], [5.35, 7.15, 40.42], [7.14, 0.83, 40.42], [7.14, 9.68, 38.72], [5.35, 8.43, 38.72], [5.35, 7.15, 37.03], [7.14, 0.83, 37.03], [7.14, 9.68, 35.33], [5.35, 8.43, 35.33], [5.35, 7.16, 33.67], [7.14, 0.83, 33.64], [-0.02, 9.71, 31.9], [5.35, 8.48, 31.95], [5.4, 6.86, 30.75], [0.02, 0.69, 30.19], [5.35, 1.73, 46.75], [7.14, 5.87, 47.21], [7.14, 4.61, 45.53], [5.35, 3.37, 45.5], [5.35, 2.08, 43.78], [-0.02, 5.89, 43.8], [7.14, 4.61, 42.11], [5.35, 3.37, 42.11], [5.35, 2.08, 40.42], [7.14, 5.9, 40.42], [7.14, 4.61, 38.72], [5.35, 3.37, 38.72], [5.35, 2.08, 37.03], [7.14, 5.9, 37.03], [7.14, 4.61, 35.33], [5.35, 3.37, 35.33], [5.35, 2.08, 33.6], [-0.03, 5.91, 33.67], [7.12, 4.56, 32.01], [5.35, 3.33, 31.89], [5.46, 1.91, 30.0], [7.14, 5.86, 30.34]], "largest_force_eV_per_A": 0.024}, "notes_on_the_results": {"warnings": ["Gd₂Ti₂O₇'s bare levels, and so the dipole, are those of its partly filled plane, and may be far from a real surface's. So may the line-up, where the crystals hardly bond.", "In the slab of BeS, the elements' potentials have shifted from the bulk's by amounts that differ by 0.29 eV, and their mean places its edges."]}, "run_times": ["structure search with the learned potential PET-MAD and D3 (220 atoms): 736 s on 16 vCPUs (AMD EPYC).", "r²SCAN+rVV10 potentials and edges of a bulk crystal in our DFT code (22 atoms): 9 s on 16 vCPUs (AMD EPYC).", "HSE06 band edges of a bulk crystal in our DFT code (22 atoms): 91 s on 60 vCPUs (AMD EPYC).", "r²SCAN+rVV10 potentials and edges of a bulk crystal in our DFT code (2 atoms): 4 s on 16 vCPUs (AMD EPYC).", "HSE06 band edges of a bulk crystal in our DFT code (2 atoms): 6 s on 16 vCPUs (AMD EPYC).", "r²SCAN+rVV10 relaxation of a slab in our DFT code, 3 runs (132 to 220 atoms): 453 to 3,839 s each on 16 vCPUs (AMD EPYC, Intel Xeon).", "r²SCAN+rVV10 single point of a slab in our DFT code, 2 runs (132 to 220 atoms): 312 to 1,847 s each on 16 vCPUs (Intel Xeon).", "r²SCAN+rVV10 relaxation of a slab in our DFT code (88 atoms): 51 s on 16 vCPUs (Intel Xeon).", "r²SCAN+rVV10 single point of a slab in our DFT code (88 atoms): 28 s on 16 vCPUs (Intel Xeon)."]}